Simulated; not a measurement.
{"property": "nucleation of a metal on a surface: a small cluster, flat against heaped", "metal": "In", "atoms": 6, "substrate": "Mo(110), with half a layer of O in threefold hollows (2×1)", "series": ["In clusters on Mo(110), with half a layer of O in threefold hollows (2×1), by the number of atoms", "Clusters of 6 atoms on Mo(110), with half a layer of O in threefold hollows (2×1), by the metal", "Clusters of 6 In atoms, by the substrate"], "slab": "The slab was cut from the bulk crystal, with 4 atomic layers. The lowest 2 are held at the bulk's places. Its cell has 72 atoms. The pattern of O is borrowed from W(110).", "method": "Plane-wave PAW DFT, with a dipole correction, a 3×3 k-mesh and 0.15 eV of Gaussian smearing, from which the energies are extrapolated to none. r²SCAN+rVV10 (cutoff 570 eV) chose the structures. RPBE (510 eV) and PBEsol (510 eV) relaxed those again wherever they give a value, with no wider search. All are on r²SCAN+rVV10's lattice. In the DFT code each final energy had a search for lower electronic states with collinear spins, which doesn't try every magnetic order. There is no spin–orbit, zero-point or thermal term, and no vibrations were calculated. The free atom is in each method's lowest state, which needn't be the real atom's.", "search": "The learned potentials PET-MAD-S v1.6.0 and PET-OMat-S v1.0.0 (with D3) and a third one relaxed 510 random, grown and altered starts, and any that split or came within 4.3 Å of its periodic image was dropped. r²SCAN+rVV10 at 450 eV on a 2×2 k-mesh shifted off Γ began to relax 22 of their low structures, and went on with 6, of which 3 had the full settings. A potential also chose some of the relaxations' steps, but every structure here ends on DFT's own forces (at most 0.06 eV/Å, or 0.08 in the other relaxed methods).", "definitions": "A cluster is heaped if an atom sits on top of others, or stands over 1.2 Å above one and clearly further from the slab, so an upright one counts. Any other is called flat, and can be tilted, puckered or even three-dimensional. Either may be a saddle. One under which a bond of the slab has parted counts apart, as reacted. Reactions, alloying and defects weren't searched for. But for their difference, the energies are of the lower of flat and heaped, and a positive binding is a gain.", "known_errors": "This method missed our own marks against measurements. In r²SCAN+rVV10, dimers' binding on metals had a median error of 47% (0.09 eV; always guessing the measured median gives 34%), too strong in 6 of 14, with the right sign in 10 of 11 changes over 0.1 eV. Lone atoms' binding, nearly all on metals, had a median error of 26% (0.53 eV; always guessing the measured median gives 15%), too strong in 21 of 26, with the right sign in 48 of 62 changes over 0.1 eV. Whether the flat cluster of six is the lower gave the observed wetting in 50 of 59 pairs, and wrongly said 'wets' in 9 and 'does not wet' in 0, while guessing that metals alone are wetted gets 50. No nitride, silica or passivated face was among these. A search of twice the effort from another seed, on 25 random pairs of this sort, ended over 0.1 eV lower for 8 of 129 structures and as much higher for 1 (by at most 1.2 eV, or 11% of that one's binding against free atoms). It found 6 forms that the first hadn't, and missed 3. With a denser mesh (and a metal one layer thicker) or a wider sheet, the binding per atom of 12 clusters of four against free atoms moved by at most 0.09 eV (2%). Heaped less flat moved by at most 0.11 eV (10% of its mean size), but for one case whose new search missed the lowest heap, by 2.0 eV.", "doubts": ["Some of these results are doubtful; see the notes after them."], "energies_eV": {"heaped less flat, for the whole cluster (positive if flat is lower)": {"r²SCAN+rVV10": 0.61, "PBEsol": 0.45}, "binding per atom, against lone adatoms": {"r²SCAN+rVV10": 0.12, "PBEsol": 0.08}, "binding of the last atom, against a lone adatom": {"r²SCAN+rVV10": 0.24, "PBEsol": 0.17}, "binding per atom, against free atoms": {"r²SCAN+rVV10": 2.86, "PBEsol": 2.8}, "binding against two clusters, of 4 and 2 atoms": {"r²SCAN+rVV10": 0.2, "PBEsol": 0.1}, "binding against two clusters, of 3 and 3 atoms": {"r²SCAN+rVV10": 0.06, "PBEsol": -0.13}}, "agreement_on_the_sign": {"heaped less flat, for the whole cluster (positive if flat is lower)": "all 2 methods agree", "binding per atom, against lone adatoms": "all 2 methods agree"}, "changes_of_form": ["In RPBE the flat cluster fell apart.", "In RPBE the heaped cluster became flat."], "structures_in_r²SCAN+rVV10": {"surface_cell_ang": [[10.89, 0.0], [-3.63, 10.27]], "flat": {"shape": "planar", "raised_atoms": 0, "distances_between_neighbours_ang": [3.06, 3.06, 3.09, 3.48, 3.54], "each_atom's_nearest_in_the_slab_ang": ["O 2.49", "O 2.46", "O 2.38, O 2.49", "O 2.57", "O 2.52", "O 2.47"], "heights_over_the_clean_slab's_highest_atom_but_H_ang": [1.43, 1.43, 1.72, 1.43, 1.4, 1.48], "largest_move_of_a_slab_atom_but_H_ang": 0.18, "bader_charge_e": 2.06, "atoms'_Hirshfeld_moments_muB": [0.0, 0.0, 0.0, 0.0, 0.0, 0.0], "moment_of_the_cell_muB": 0.0, "work_function_eV": 4.31, "binding_within_the_cluster_lifted_off_and_frozen_eV": 6.16, "binding_of_that_frozen_cluster_to_the_slab_eV": 11.0, "distance_to_its_periodic_image_ang": 4.8, "atoms_from_its_middle_ang": ["In -3.52 1.46 -0.06", "In 1.92 1.22 -0.05", "In 0.17 -3.69 0.24", "In 3.03 -1.63 -0.05", "In -2.49 -1.46 -0.08", "In 0.89 4.10 0.00"], "nearest_slab_atoms_ang": ["O 1.69 -4.44 -1.41", "O -0.08 0.69 -1.38", "O -0.98 3.28 -1.39", "O 0.84 -1.90 -1.36", "O -5.50 0.72 -1.37", "O -4.61 -1.87 -1.38", "Mo -2.49 2.53 -2.64", "Mo 2.16 -2.80 -2.65", "Mo -3.30 -2.80 -2.64", "Mo 1.23 -0.24 -2.63", "Mo 2.04 5.07 -2.65", "Mo -1.59 -0.06 -2.63", "Mo 2.96 2.50 -2.63", "Mo -0.56 4.93 -2.62", "Mo 3.86 -0.05 -2.62", "Mo -4.19 -0.22 -2.62", "Mo -5.10 2.36 -2.61", "Mo -0.71 -2.63 -2.63", "Mo 0.34 2.34 -2.62", "Mo 4.76 -2.63 -2.61", "Mo 0.23 -5.21 -2.69"]}, "heaped": {"shape": "three-dimensional", "raised_atoms": 1, "distances_between_neighbours_ang": [3.09, 3.1, 3.23, 3.28, 3.28, 3.38, 3.53, 3.7, 3.89], "each_atom's_nearest_in_the_slab_ang": ["O 2.36, O 2.53", "O 2.44", "O 2.61, Mo 2.96", "O 2.86, Mo 2.96, Mo 3.03, Mo 3.04", "O 2.33", "O 2.56"], "heights_over_the_clean_slab's_highest_atom_but_H_ang": [1.83, 1.4, 1.39, 1.35, 2.37, 1.41], "largest_move_of_a_slab_atom_but_H_ang": 0.18, "bader_charge_e": 1.98, "atoms'_Hirshfeld_moments_muB": [0.0, 0.0, 0.0, 0.0, 0.0, 0.0], "moment_of_the_cell_muB": 0.0, "work_function_eV": 4.15, "binding_within_the_cluster_lifted_off_and_frozen_eV": 7.65, "binding_of_that_frozen_cluster_to_the_slab_eV": 8.91, "distance_to_its_periodic_image_ang": 4.9, "atoms_from_its_middle_ang": ["In -1.63 2.69 0.20", "In -2.63 -0.40 -0.22", "In -1.54 -3.30 -0.23", "In 3.35 -0.72 -0.27", "In 0.44 -0.55 0.75", "In 2.02 2.28 -0.21"], "nearest_slab_atoms_ang": ["O 0.78 -1.02 -1.51", "O -1.02 4.14 -1.55", "O -4.62 -1.01 -1.51", "O -0.10 1.57 -1.47", "O -3.77 -3.59 -1.56", "Mo 2.94 3.36 -2.80", "Mo -2.41 -4.52 -2.78", "Mo 3.84 0.80 -2.78", "Mo -1.61 0.82 -2.78", "Mo 4.74 -1.76 -2.76", "Mo 2.13 -1.95 -2.77", "Mo -3.30 -1.94 -2.76", "Mo -0.73 -1.77 -2.79", "Mo 1.22 0.64 -2.76", "Mo -4.21 0.65 -2.75", "Mo 0.34 3.22 -2.76", "Mo -2.52 3.36 -2.84", "Mo 0.20 -4.37 -2.75", "O 5.34 1.58 -1.57", "O 4.39 4.12 -1.59"]}}, "lone_adatom": {"binding_against_the_free_atom_eV": {"r²SCAN+rVV10": 2.74, "RPBE": 2.04, "PBEsol": 2.72}, "in_r²SCAN+rVV10": {"each_atom's_nearest_in_the_slab_ang": ["O 2.48"], "heights_over_the_clean_slab's_highest_atom_but_H_ang": [1.46], "largest_move_of_a_slab_atom_but_H_ang": 0.12, "bader_charge_e": 0.47, "atoms'_Hirshfeld_moments_muB": [0.0], "moment_of_the_cell_muB": 0.0, "work_function_eV": 4.76}}, "free_atom's_unpaired_electrons": {"r²SCAN+rVV10": 1.0, "RPBE": 1.0, "PBEsol": 1.0}, "clean_slab_in_r²SCAN+rVV10": {"work_function_eV": 5.16}, "other_runs": "Those of the lone adatom, the clean slab and the other references are in this pair's record of two atoms, and each smaller cluster's in its own.", "notes_on_the_results": {"doubts": ["With 5 and 6 In a learned potential gave a lower structure that came too near its periodic image, such as an endless chain, so a larger cell may hold a lower and longer shape."]}, "run_times": ["relaxations with a learned potential, and not DFT, 5 runs (78 atoms): 1 to 32 s each on one shared H100.", "search for a cluster's structures on the learned potential PET-MAD-S v1.6.0 (78 atoms): 399 s on 8 vCPUs (Intel Xeon).", "search for a cluster's structures on the learned potential PET-OMat-S v1.0.0 (78 atoms): 801 s on 8 vCPUs (AMD EPYC).", "r²SCAN+rVV10 points of a first look at a cluster, in the DFT code, 8 runs (78 atoms): 11 to 12 s each on one H100.", "r²SCAN+rVV10 points of a first look at a cluster (first steps chosen on PET-MAD-S v1.6.0, corrected to them), in the DFT code, 8 runs (78 atoms): 18 to 36 s each on one H100.", "r²SCAN+rVV10 points of a first look at a cluster (first steps chosen on PET-OMat-S v1.0.0, corrected to them), in the DFT code, 6 runs (78 atoms): 17 to 27 s each on one H100.", "r²SCAN+rVV10 points that relax a cluster (first steps chosen on PET-OMat-S v1.0.0, corrected to them), in the DFT code (78 atoms): 34 s on one H100.", "r²SCAN+rVV10 points that relax a cluster, with the search for lower states, in the DFT code, 3 runs (78 atoms): 46 to 50 s each on one H100.", "RPBE points that relax a cluster, with the search for lower states, in the DFT code, 2 runs (78 atoms): 52 to 58 s each on one H100.", "PBEsol points that relax a cluster, with the search for lower states, in the DFT code, 2 runs (78 atoms): 36 to 43 s each on one H100.", "r²SCAN+rVV10 single points of a cluster lifted off its slab, with the search for lower states, in the DFT code, 2 runs (6 atoms): 20 to 22 s each on one H100."]}